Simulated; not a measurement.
{"material": "Pca2₁ Bi₂MoO₆(120) on P3₂21 SiO₂(10-10)", "family": "junctions of semiconductors and insulators", "design": {"substrate": "SiO2", "film": "Bi2MoO6", "fit": 1}, "method": "One abrupt interface between two stoichiometric slabs in vacuum, at 0 K, with the film strained to the substrate. Indices are on the axes of each space group's standard setting. Each crystal was relaxed beforehand in r²SCAN+rVV10 in VASP. The learned potential PET-MAD ranked its faces and endings, and with D3 chose the arrangement, and but for magnetic metals and some other magnets set the film's thinning and inner displacements and each slab's far face, which DFT holds as they are. r²SCAN+rVV10 in our DFT code (PAW, 480 eV, dipole correction) relaxed up to 6 Å on each side of the interface, and the same atoms of each slab alone, for up to three pairs of endings. The values are those of the pair with the highest work of separation less the cost of its two cuts, which is the potential's less what the bare slabs gain in DFT. That pair's bare substrate is then looked up in a table, made once beforehand, of the slabs that this library's calculations relaxed for the same cut of that face. The lowest in the same cell and on the same k-mesh is taken, unless one on another mesh, or in a smaller cell that tiles this one, is clearly lower. Any with more paired anions is passed over. The table's slab is run as it stands, in this cell and on this k-mesh, and here it's 0.47 J/m² lower than the search's own. So the work of separation, the substrate's bare levels and the dipole are that slab's. The bare film is the search's own, and may not be its lowest. The field that carries the joined cell's band edges to the interface is still fitted with the search's own slab. Band edges are those of the unstrained bulk crystals in HSE06, plus any spin–orbit shift, lined up by the atoms' potentials in each slab's middle, and followed to the interface along any field there. The spin–orbit shifts of Bi₂MoO₆ are HSE06's own, on that build. They're how far the whole zone's edges move, against the mean potential, when the coupling is turned on.", "check_against_measurements": {"summary": "The valence offsets were compared with published measurements on 103 pairs, whatever face was measured, and the conduction offsets on 40, many of them derived from measured gaps. They were 0.91 and 0.93 eV off (root mean square). Half of the valence offsets were within 0.38 eV, but 19 missed by over 1 eV, and the worst by 3.9 eV. Sorted afterwards, those with a face that is said to be made neutral by a partly filled plane, or with a warning of a field, did no better than predicting no change, and those with a gap of over 6 eV were about 1.2 eV off. The work and the dipole are unchecked. About a fifth of the library was added after this comparison: most of its magnets, ordered alloys and semimetals, every crystal of over 24 atoms, and those with Pr, Nd or a noble gas.", "properties": {"valence offset": {"bar": "missed, with a mean error in a change of 0.92 eV, against a bar of 0.35 and 1.76 for predicting no change", "least_change_taken_as_resolved": "0.95 eV"}, "conduction offset": {"bar": "missed, with a mean error in a change of 0.70 eV, against a bar of 0.35 and 1.42 for predicting no change", "least_change_taken_as_resolved": "0.95 eV"}}}, "warnings": ["Only those faces of Bi₂MoO₆ that have small cells were tried, so it may have one of lower energy.", "Nothing tests how far the two crystals would react in time, or whether this interface could be grown. Other faces, endings or oxygen contents can give very different values."], "caution": "Some of these results are doubtful; see the notes after them.", "substrate": {"formula": "SiO2", "space_group": "P3_221", "lattice_lengths_A": [4.874, 4.874, 5.383], "face": "(10-10)", "cells_in_the_ending": 1, "outer_planes_before_relaxing": "O, SiO at 0.7 Å, SiO at 1.2 Å, O at 1.9 Å", "on_the_relaxed_bare_face": "each element's outermost atom lies at a depth of 0.0 Å for O and 0.6 Å for Si", "hse06_gap_eV": 7.86, "r2scan_rvv10_gap_without_spin_orbit_coupling_eV": 6.59, "spin_orbit_coupling_included": false, "bare_ionisation_energy_eV": 9.02, "bare_electron_affinity_eV": 1.15}, "film": {"formula": "Bi2MoO6", "space_group": "Pca2_1", "lattice_lengths_A": [5.474, 16.184, 5.473], "face": "(120)", "cells_in_the_ending": 1, "outer_planes_before_relaxing": "O₂, Mo at 1.0 Å, Bi₂O at 1.7 Å, O₇ at 2.1 Å (the cut goes through a plane of O₉, and leaves it partly filled, with O₂)", "on_the_relaxed_bare_face": "each element's outermost atom lies at a depth of 0.0 Å for O, 1.4 Å for Mo and 2.3 Å for Bi", "note": "The lattice lengths are the unstrained crystal's, and the bare levels the strained film's.", "hse06_gap_eV": 3.04, "r2scan_rvv10_gap_without_spin_orbit_coupling_eV": 2.25, "spin_orbit_coupling_included": true, "bare_ionisation_energy_eV": 7.49, "bare_electron_affinity_eV": 4.44}, "fit": "1 cell of Bi₂MoO₆(120) on 4 of SiO₂(10-10), with [001] along [0001], in 104.9 Å² and 324 atoms; the film is strained by −0.2% and −1.7% in the plane and +0.7% along its normal", "values": {"valence_offset_eV": 1.01, "conduction_offset_eV": -3.81, "work_of_separation_J_per_m2": 1.61, "shortest_distance_across_A": 1.63, "interface_dipole_eV": -0.52, "alignment": "straddling (type I), with the lower conduction edge in Bi₂MoO₆ and the higher valence edge in Bi₂MoO₆"}, "standard_errors": {}, "definitions": {"valence_offset_eV": "The film's valence edge less the substrate's.", "conduction_offset_eV": "The film's conduction edge less the substrate's.", "work_of_separation_J_per_m2": "The energy to part the interface into two relaxed slabs, with the film still strained.", "shortest_distance_across_A": "The shortest distance between an atom of the substrate and one of the film.", "interface_dipole_eV": "How far joining raises the film's levels against the substrate's, from where a common vacuum level puts them."}, "search": ["the learned potential PET-MAD, with D3's dispersion, relaxed 128 placings of 4 pairs of endings, and has a work of separation of 2.04 J/m² for this one, against its own bare slabs", "SiO₂ ends, before relaxing and in one cell of its face, in O, SiO at 0.7 Å, SiO at 1.2 Å, O at 1.9 Å", "Bi₂MoO₆ ends, before relaxing and in one cell of its face, in O₂, Mo at 1.0 Å, Bi₂O at 1.7 Å, O₇ at 2.1 Å (the cut goes through a plane of O₉, and leaves it partly filled, with O₂)"], "other_endings": ["with Bi₂MoO₆ ending in O₂, Bi at 0.4 Å, Mo at 1.0 Å, BiO at 1.7 Å (the cut goes through a plane of O₉, and leaves it partly filled, with O₂), the search's own cells rank 0.18 J/m² behind in the same DFT, and that pair was taken no further", "with SiO₂ ending in O, Si at 0.6 Å, O at 1.1 Å, O at 1.7 Å and Bi₂MoO₆ ending in O₂, Bi at 0.4 Å, Mo at 1.0 Å, BiO at 1.7 Å (the cut goes through a plane of O₉, and leaves it partly filled, with O₂), the search's own cells rank 0.54 J/m² behind in the same DFT, and that pair was taken no further"], "bonding": "shortest distance across 1.63 Å (O–Si, the film's atom first); contacts within 1.17 times their covalent radii and 0.7 Å of both atoms' shortest: O–Si 3.8 per nm² at 1.63–1.65 Å, Mo–O 1.0 per nm² at 1.95 Å, Bi–O 2.9 per nm² at 2.02–2.12 Å", "structure": {"cell_A": [[0.0, 5.383, 0.0], [-19.496, 0.0, 0.0], [0.0, 0.0, 56.0]], "symbols": "O Si O O O Si Si O O O Si O O O Si Si O O O Si O O O Si Si O O O Si O O O Si Si O O O Si O O O Si Si O O O Si O O O Si Si O O O Si O O O Si Si O O O Si O O O Si Si O O O Si O O O Si Si O O O Si O O O Si Si O O O Si O O O Si Si O O O Si O O O Si Si O O O Si O O O Si Si O O O Si O O O Si Si O O O Si O O O Si Si O O O Si O O O Si Si O O O Si O O O Si Si O O O Si O O O Si Si O O O Si O O O Si Si O O O Si O O O Si Si O O O O Mo Bi Bi O O O O O O O O Bi Bi O O Mo Mo O Bi O Bi O O O O O O O O O O Bi Bi Mo Mo Bi Bi O O O O O O O O O O Bi Bi O O Mo Mo O Bi O Bi O O O O O O O O O O Bi Bi Mo Mo Bi Bi O O O O O O O O O O Bi Bi O O Mo Mo O Bi O Bi O O O O O O O O O O Bi Bi Mo Mo Bi Bi O O O O O O O O O O Bi Bi O O Mo Mo O Bi O Bi O O O O O O O O Bi Bi Mo O O", "substrate_atoms": 180, "positions_from_the_learned_potential_A": [[-10.15, 4.51, 7.12], [-14.65, 3.75, 8.37], [-10.49, 2.42, 8.91], [-13.55, 4.2, 9.47], [-12.49, 1.18, 10.06], [-11.03, 1.79, 10.3], [-13.46, 5.38, 10.58], [-10.07, 0.6, 10.81], [-11.06, 2.97, 11.4], [-12.93, 4.76, 11.96], [-12.0, 3.58, 12.56], [-12.95, 2.4, 13.13], [-11.08, 4.19, 13.73], [-10.09, 1.19, 14.3], [-13.49, 1.79, 14.52], [-11.05, 0.0, 14.82], [-12.53, 0.6, 15.05], [-13.51, 2.98, 15.62], [-10.51, 4.78, 16.22], [-14.45, 3.59, 16.78], [-10.51, 2.4, 17.35], [-13.51, 4.19, 17.95], [-12.53, 1.19, 18.52], [-11.05, 1.79, 18.74], [-13.49, 0.0, 19.04], [-10.09, 0.6, 19.27], [-11.08, 2.98, 19.84], [-12.95, 4.78, 20.44], [-12.01, 3.59, 21.0], [-12.95, 2.4, 21.57], [-11.08, 4.19, 22.17], [-10.09, 1.19, 22.74], [-13.49, 1.79, 22.97], [-11.04, 5.38, 23.28], [-12.52, 0.59, 23.47], [-13.6, 2.89, 24.13], [-10.43, 4.78, 24.64], [-14.37, 3.73, 25.28], [-10.53, 2.39, 25.68], [-13.2, 4.41, 26.17], [-12.44, 1.33, 27.26], [-10.88, 1.81, 27.15], [-13.11, 5.28, 27.53], [-10.08, 0.4, 27.37], [-10.36, 2.91, 28.18], [-5.28, 4.51, 7.12], [-9.78, 3.75, 8.37], [-5.61, 2.42, 8.91], [-8.67, 4.2, 9.47], [-7.62, 1.18, 10.06], [-6.15, 1.79, 10.3], [-8.59, 5.38, 10.58], [-5.19, 0.6, 10.81], [-6.19, 2.97, 11.4], [-8.05, 4.76, 11.96], [-7.13, 3.58, 12.56], [-8.07, 2.4, 13.13], [-6.2, 4.19, 13.73], [-5.22, 1.19, 14.3], [-8.62, 1.79, 14.52], [-6.18, 0.0, 14.82], [-7.66, 0.6, 15.05], [-8.64, 2.98, 15.62], [-5.64, 4.78, 16.22], [-9.57, 3.59, 16.78], [-5.64, 2.4, 17.35], [-8.64, 4.19, 17.95], [-7.66, 1.19, 18.52], [-6.18, 1.79, 18.74], [-8.62, 0.0, 19.04], [-5.22, 0.6, 19.27], [-6.2, 2.98, 19.84], [-8.07, 4.78, 20.44], [-7.14, 3.59, 21.0], [-8.07, 2.4, 21.57], [-6.2, 4.19, 22.17], [-5.22, 1.19, 22.74], [-8.62, 1.79, 22.97], [-6.17, 5.38, 23.28], [-7.65, 0.59, 23.49], [-8.59, 2.99, 24.04], [-5.58, 4.78, 24.66], [-9.53, 3.56, 25.22], [-5.62, 2.45, 25.9], [-8.51, 4.04, 26.39], [-7.47, 0.97, 27.07], [-6.07, 1.77, 27.3], [-8.53, 5.26, 27.47], [-4.94, 0.69, 27.73], [-6.25, 2.86, 28.48], [-0.4, 4.51, 7.12], [-4.91, 3.75, 8.37], [-0.74, 2.42, 8.91], [-3.8, 4.2, 9.47], [-2.75, 1.18, 10.06], [-1.28, 1.79, 10.3], [-3.71, 5.38, 10.58], [-0.32, 0.6, 10.81], [-1.31, 2.97, 11.4], [-3.18, 4.76, 11.96], [-2.26, 3.58, 12.56], [-3.2, 2.4, 13.13], [-1.33, 4.19, 13.73], [-0.35, 1.19, 14.3], [-3.74, 1.79, 14.52], [-1.31, 0.0, 14.82], [-2.78, 0.6, 15.05], [-3.77, 2.98, 15.62], [-0.76, 4.78, 16.22], [-4.7, 3.59, 16.78], [-0.76, 2.4, 17.35], [-3.77, 4.19, 17.95], [-2.78, 1.19, 18.52], [-1.31, 1.79, 18.74], [-3.74, 0.0, 19.04], [-0.35, 0.6, 19.27], [-1.33, 2.98, 19.84], [-3.2, 4.78, 20.44], [-2.26, 3.59, 21.0], [-3.2, 2.4, 21.57], [-1.33, 4.19, 22.17], [-0.35, 1.19, 22.74], [-3.74, 1.79, 22.97], [-1.32, 5.38, 23.26], [-2.79, 0.6, 23.48], [-3.76, 2.96, 24.09], [-0.88, 4.65, 24.63], [-4.68, 3.58, 25.27], [-0.31, 2.56, 26.18], [-3.71, 4.15, 26.44], [-2.35, 0.97, 27.0], [-0.92, 1.66, 27.4], [-3.52, 5.36, 27.51], [-19.39, 0.4, 27.83], [-1.04, 2.53, 28.72], [-15.02, 4.51, 7.12], [-0.03, 3.75, 8.37], [-15.36, 2.42, 8.91], [-18.42, 4.2, 9.47], [-17.37, 1.18, 10.06], [-15.9, 1.79, 10.3], [-18.34, 5.38, 10.58], [-14.94, 0.6, 10.81], [-15.93, 2.97, 11.4], [-17.8, 4.76, 11.96], [-16.88, 3.58, 12.56], [-17.82, 2.4, 13.13], [-15.95, 4.19, 13.73], [-14.97, 1.19, 14.3], [-18.36, 1.79, 14.52], [-15.93, 0.0, 14.82], [-17.4, 0.6, 15.05], [-18.39, 2.98, 15.62], [-15.38, 4.78, 16.22], [-19.32, 3.59, 16.78], [-15.38, 2.4, 17.35], [-18.39, 4.19, 17.95], [-17.4, 1.19, 18.52], [-15.93, 1.79, 18.74], [-18.36, 0.0, 19.04], [-14.97, 0.6, 19.27], [-15.95, 2.98, 19.84], [-17.82, 4.78, 20.44], [-16.89, 3.59, 21.0], [-17.82, 2.4, 21.57], [-15.95, 4.19, 22.17], [-14.97, 1.19, 22.74], [-18.36, 1.79, 22.97], [-15.92, 0.01, 23.25], [-17.39, 0.62, 23.45], [-18.39, 2.98, 24.03], [-15.32, 4.86, 24.64], [-19.2, 3.71, 25.2], [-15.39, 2.84, 26.16], [-18.14, 4.77, 25.81], [-17.02, 1.27, 27.49], [-16.24, 2.71, 27.52], [-17.9, 5.3, 27.32], [-14.64, 5.29, 28.17], [-17.2, 3.96, 27.96], [-10.55, 4.93, 48.36], [-12.42, 1.52, 48.88], [-11.3, 0.97, 47.71], [-5.64, 4.13, 46.73], [-15.3, 1.54, 46.87], [-9.88, 1.98, 47.22], [-3.54, 2.14, 47.01], [-14.53, 4.86, 46.57], [-12.32, 3.04, 46.67], [-7.25, 2.82, 46.5], [-17.04, 0.35, 46.38], [-17.14, 2.92, 46.5], [-7.28, 0.03, 46.44], [-9.14, 3.96, 46.38], [-18.78, 1.56, 46.14], [-12.09, 0.32, 46.13], [-2.25, 5.29, 46.1], [-13.17, 4.06, 45.6], [-3.29, 1.21, 45.58], [-14.42, 2.58, 45.07], [-16.89, 4.14, 44.74], [-4.78, 3.08, 44.83], [-7.33, 1.36, 44.71], [-9.18, 2.85, 44.38], [-18.86, 0.23, 44.38], [-18.87, 2.91, 44.39], [-9.18, 0.16, 44.34], [-4.82, 0.33, 45.06], [-2.32, 1.97, 44.25], [-14.4, 5.33, 44.07], [-12.11, 4.04, 44.13], [-16.5, 1.82, 43.79], [-6.76, 4.51, 43.78], [-1.16, 4.15, 43.79], [-10.93, 1.44, 43.84], [-5.09, 4.03, 43.31], [-14.79, 1.39, 43.15], [-8.84, 4.12, 42.57], [-18.43, 1.39, 42.54], [-13.13, 1.87, 42.59], [-3.48, 4.72, 42.8], [-7.79, 1.8, 42.19], [-5.38, 2.74, 42.16], [-17.58, 4.58, 42.16], [-15.15, 3.31, 42.06], [-10.61, 2.85, 42.05], [-0.87, 0.23, 42.04], [-0.92, 2.92, 41.98], [-10.67, 0.18, 41.98], [-12.4, 4.06, 41.69], [-2.67, 1.41, 41.67], [-15.42, 0.61, 41.68], [-5.76, 0.05, 41.59], [-16.26, 4.1, 40.93], [-6.58, 1.42, 40.84], [-17.13, 2.76, 40.18], [-0.68, 4.13, 40.09], [-7.42, 3.33, 40.12], [-10.44, 1.38, 40.08], [-12.18, 2.86, 39.79], [-2.44, 0.23, 39.78], [-2.49, 2.92, 39.72], [-12.24, 0.15, 39.72], [-7.68, 0.63, 39.69], [-5.26, 1.92, 39.63], [-17.53, 0.07, 39.66], [-15.07, 4.52, 39.58], [-19.48, 1.92, 39.32], [-9.75, 4.5, 39.27], [-4.31, 4.11, 39.23], [-14.07, 1.36, 39.23], [-8.05, 4.1, 38.64], [-17.86, 1.41, 38.57], [-11.83, 4.07, 37.98], [-2.1, 1.43, 37.96], [-16.16, 1.81, 37.94], [-6.45, 4.59, 37.85], [-10.85, 1.8, 37.62], [-8.44, 2.74, 37.59], [-1.14, 4.58, 37.59], [-18.21, 3.31, 37.5], [-13.67, 2.85, 37.48], [-3.93, 0.23, 37.48], [-3.98, 2.92, 37.41], [-13.73, 0.18, 37.41], [-15.46, 4.06, 37.13], [-5.73, 1.41, 37.1], [-18.48, 0.61, 37.11], [-8.82, 0.05, 37.02], [-19.33, 4.1, 36.37], [-9.64, 1.42, 36.27], [-0.7, 2.76, 35.62], [-3.74, 4.13, 35.53], [-10.48, 3.33, 35.55], [-13.5, 1.38, 35.51], [-15.24, 2.86, 35.23], [-5.5, 0.23, 35.22], [-5.51, 2.94, 35.1], [-15.33, 0.18, 35.18], [-10.72, 0.62, 35.13], [-8.34, 1.92, 35.0], [-1.22, 0.07, 35.24], [-18.18, 4.58, 35.02], [-2.99, 2.24, 34.45], [-12.82, 4.51, 34.73], [-7.42, 4.18, 34.54], [-17.13, 1.41, 34.69], [-11.14, 4.07, 34.08], [-1.48, 1.32, 34.02], [-14.95, 4.11, 33.43], [-5.31, 1.49, 33.35], [-19.42, 1.82, 33.26], [-9.5, 4.49, 33.31], [-13.91, 1.76, 33.05], [-11.53, 2.64, 33.14], [-4.31, 4.41, 31.64], [-1.6, 3.46, 31.35], [-16.79, 2.91, 32.91], [-7.07, 0.24, 32.83], [-6.97, 2.88, 32.87], [-16.79, 0.25, 32.91], [-18.57, 4.15, 32.38], [-8.76, 1.59, 32.64], [-2.18, 0.47, 32.68], [-11.87, 5.32, 32.49], [-3.16, 3.75, 30.52], [-12.66, 1.33, 31.76], [-3.78, 2.18, 30.2], [-6.92, 3.83, 30.17], [-13.43, 3.23, 30.9], [-16.65, 1.43, 31.05], [-18.4, 2.73, 30.75], [-8.39, 4.89, 29.06], [-8.53, 2.57, 30.64], [-18.31, 0.13, 30.67], [-13.74, 0.53, 30.62], [-11.22, 1.81, 30.69], [-3.06, 4.81, 28.98], [-15.8, 4.45, 30.64], [-10.51, 3.75, 30.0], [-0.62, 1.46, 30.5], [-14.39, 4.1, 29.69], [-12.5, 4.41, 28.78], [-15.12, 2.63, 28.75]], "relaxed_positions_A": [[-10.15, 4.51, 7.12], [-14.65, 3.75, 8.37], [-10.49, 2.42, 8.91], [-13.55, 4.2, 9.47], [-12.49, 1.18, 10.06], [-11.03, 1.79, 10.3], [-13.46, 5.38, 10.58], [-10.07, 0.6, 10.81], [-11.06, 2.97, 11.4], [-12.93, 4.76, 11.96], [-12.0, 3.58, 12.56], [-12.95, 2.4, 13.13], [-11.08, 4.19, 13.73], [-10.09, 1.19, 14.3], [-13.49, 1.79, 14.52], [-11.05, 0.0, 14.82], [-12.53, 0.6, 15.05], [-13.51, 2.98, 15.62], [-10.51, 4.78, 16.22], [-14.45, 3.59, 16.78], [-10.51, 2.4, 17.35], [-13.51, 4.19, 17.95], [-12.53, 1.19, 18.52], [-11.05, 1.79, 18.74], [-13.49, 0.0, 19.04], [-10.09, 0.6, 19.27], [-11.08, 2.98, 19.84], [-12.95, 4.78, 20.44], [-12.01, 3.59, 21.0], [-12.95, 2.4, 21.57], [-11.08, 4.19, 22.17], [-10.09, 1.19, 22.74], [-13.49, 1.79, 22.97], [-11.04, 5.38, 23.27], [-12.52, 0.6, 23.48], [-13.61, 2.91, 24.14], [-10.44, 4.8, 24.65], [-14.37, 3.74, 25.29], [-10.54, 2.41, 25.71], [-13.2, 4.43, 26.17], [-12.43, 1.34, 27.29], [-10.87, 1.79, 27.17], [-13.11, 5.28, 27.54], [-10.07, 0.41, 27.4], [-10.32, 2.86, 28.21], [-5.28, 4.51, 7.12], [-9.78, 3.75, 8.37], [-5.61, 2.42, 8.91], [-8.67, 4.2, 9.47], [-7.62, 1.18, 10.06], [-6.15, 1.79, 10.3], [-8.59, 5.38, 10.58], [-5.19, 0.6, 10.81], [-6.19, 2.97, 11.4], [-8.05, 4.76, 11.96], [-7.13, 3.58, 12.56], [-8.07, 2.4, 13.13], [-6.2, 4.19, 13.73], [-5.22, 1.19, 14.3], [-8.62, 1.79, 14.52], [-6.18, 0.0, 14.82], [-7.66, 0.6, 15.05], [-8.64, 2.98, 15.62], [-5.64, 4.78, 16.22], [-9.57, 3.59, 16.78], [-5.64, 2.4, 17.35], [-8.64, 4.19, 17.95], [-7.66, 1.19, 18.52], [-6.18, 1.79, 18.74], [-8.62, 0.0, 19.04], [-5.22, 0.6, 19.27], [-6.2, 2.98, 19.84], [-8.07, 4.78, 20.44], [-7.14, 3.59, 21.0], [-8.07, 2.4, 21.57], [-6.2, 4.19, 22.17], [-5.22, 1.19, 22.74], [-8.62, 1.79, 22.97], [-6.17, 5.38, 23.28], [-7.65, 0.6, 23.5], [-8.61, 2.99, 24.03], [-5.58, 4.8, 24.66], [-9.53, 3.58, 25.21], [-5.63, 2.5, 25.94], [-8.49, 4.08, 26.35], [-7.45, 1.01, 27.08], [-6.06, 1.8, 27.33], [-8.54, 5.27, 27.46], [-4.92, 0.7, 27.72], [-6.18, 2.85, 28.53], [-0.4, 4.51, 7.12], [-4.91, 3.75, 8.37], [-0.74, 2.42, 8.91], [-3.8, 4.2, 9.47], [-2.75, 1.18, 10.06], [-1.28, 1.79, 10.3], [-3.71, 5.38, 10.58], [-0.32, 0.6, 10.81], [-1.31, 2.97, 11.4], [-3.18, 4.76, 11.96], [-2.26, 3.58, 12.56], [-3.2, 2.4, 13.13], [-1.33, 4.19, 13.73], [-0.35, 1.19, 14.3], [-3.74, 1.79, 14.52], [-1.31, 0.0, 14.82], [-2.78, 0.6, 15.05], [-3.77, 2.98, 15.62], [-0.76, 4.78, 16.22], [-4.7, 3.59, 16.78], [-0.76, 2.4, 17.35], [-3.77, 4.19, 17.95], [-2.78, 1.19, 18.52], [-1.31, 1.79, 18.74], [-3.74, 0.0, 19.04], [-0.35, 0.6, 19.27], [-1.33, 2.98, 19.84], [-3.2, 4.78, 20.44], [-2.26, 3.59, 21.0], [-3.2, 2.4, 21.57], [-1.33, 4.19, 22.17], [-0.35, 1.19, 22.74], [-3.74, 1.79, 22.97], [-1.32, 5.38, 23.26], [-2.78, 0.61, 23.49], [-3.78, 2.95, 24.1], [-0.88, 4.68, 24.65], [-4.66, 3.62, 25.28], [-0.29, 2.58, 26.21], [-3.66, 4.21, 26.4], [-2.32, 1.01, 27.02], [-0.88, 1.66, 27.42], [-3.49, 5.38, 27.51], [-19.38, 0.39, 27.83], [-0.99, 2.53, 28.75], [-15.02, 4.51, 7.12], [-0.03, 3.75, 8.37], [-15.36, 2.42, 8.91], [-18.42, 4.2, 9.47], [-17.37, 1.18, 10.06], [-15.9, 1.79, 10.3], [-18.34, 5.38, 10.58], [-14.94, 0.6, 10.81], [-15.93, 2.97, 11.4], [-17.8, 4.76, 11.96], [-16.88, 3.58, 12.56], [-17.82, 2.4, 13.13], [-15.95, 4.19, 13.73], [-14.97, 1.19, 14.3], [-18.36, 1.79, 14.52], [-15.93, 0.0, 14.82], [-17.4, 0.6, 15.05], [-18.39, 2.98, 15.62], [-15.38, 4.78, 16.22], [-19.32, 3.59, 16.78], [-15.38, 2.4, 17.35], [-18.39, 4.19, 17.95], [-17.4, 1.19, 18.52], [-15.93, 1.79, 18.74], [-18.36, 0.0, 19.04], [-14.97, 0.6, 19.27], [-15.95, 2.98, 19.84], [-17.82, 4.78, 20.44], [-16.89, 3.59, 21.0], [-17.82, 2.4, 21.57], [-15.95, 4.19, 22.17], [-14.97, 1.19, 22.74], [-18.36, 1.79, 22.97], [-15.92, 0.01, 23.25], [-17.4, 0.61, 23.46], [-18.39, 2.98, 24.05], [-15.33, 4.86, 24.65], [-19.2, 3.73, 25.22], [-15.37, 2.83, 26.2], [-18.12, 4.76, 25.84], [-17.01, 1.28, 27.53], [-16.21, 2.7, 27.57], [-17.89, 5.3, 27.35], [-14.62, 5.32, 28.18], [-17.19, 3.96, 27.99], [-10.54, 5.01, 48.39], [-12.41, 1.6, 48.91], [-11.29, 1.05, 47.74], [-5.63, 4.21, 46.75], [-15.29, 1.62, 46.9], [-9.87, 2.06, 47.25], [-3.53, 2.22, 47.03], [-14.52, 4.94, 46.6], [-12.31, 3.12, 46.7], [-7.24, 2.9, 46.52], [-17.03, 0.43, 46.41], [-17.13, 3.0, 46.52], [-7.27, 0.11, 46.46], [-9.13, 4.04, 46.41], [-18.77, 1.64, 46.16], [-12.08, 0.4, 46.16], [-2.24, 5.37, 46.12], [-13.16, 4.14, 45.63], [-3.28, 1.29, 45.6], [-14.41, 2.66, 45.1], [-16.88, 4.22, 44.76], [-4.77, 3.16, 44.86], [-7.32, 1.44, 44.73], [-9.17, 2.93, 44.41], [-18.85, 0.31, 44.4], [-18.86, 2.99, 44.42], [-9.17, 0.24, 44.37], [-4.81, 0.41, 45.08], [-2.31, 2.05, 44.27], [-14.39, 5.41, 44.1], [-12.1, 4.12, 44.15], [-16.49, 1.9, 43.82], [-6.75, 4.59, 43.81], [-1.15, 4.23, 43.82], [-10.92, 1.52, 43.87], [-5.08, 4.11, 43.34], [-14.78, 1.47, 43.17], [-8.83, 4.2, 42.6], [-18.42, 1.47, 42.56], [-13.11, 1.95, 42.61], [-3.47, 4.8, 42.82], [-7.78, 1.88, 42.22], [-5.36, 2.82, 42.18], [-17.57, 4.66, 42.19], [-15.14, 3.39, 42.09], [-10.6, 2.93, 42.08], [-0.86, 0.31, 42.07], [-0.91, 3.0, 42.0], [-10.66, 0.26, 42.0], [-12.39, 4.14, 41.72], [-2.66, 1.49, 41.69], [-15.41, 0.69, 41.7], [-5.75, 0.13, 41.62], [-16.25, 4.18, 40.96], [-6.57, 1.5, 40.87], [-17.12, 2.84, 40.21], [-0.67, 4.21, 40.12], [-7.41, 3.41, 40.14], [-10.43, 1.46, 40.1], [-12.17, 2.94, 39.82], [-2.43, 0.31, 39.81], [-2.48, 3.0, 39.75], [-12.23, 0.23, 39.75], [-7.67, 0.71, 39.71], [-5.25, 2.0, 39.66], [-17.52, 0.15, 39.69], [-15.06, 4.6, 39.6], [-19.47, 2.0, 39.35], [-9.74, 4.58, 39.3], [-4.3, 4.19, 39.26], [-14.06, 1.44, 39.26], [-8.04, 4.18, 38.67], [-17.85, 1.49, 38.6], [-11.82, 4.15, 38.0], [-2.09, 1.52, 37.99], [-16.15, 1.89, 37.97], [-6.44, 4.67, 37.87], [-10.84, 1.88, 37.65], [-8.43, 2.82, 37.62], [-1.13, 4.66, 37.62], [-18.2, 3.39, 37.52], [-13.66, 2.93, 37.51], [-3.92, 0.31, 37.5], [-3.97, 3.0, 37.44], [-13.72, 0.26, 37.44], [-15.45, 4.14, 37.15], [-5.72, 1.49, 37.13], [-18.47, 0.69, 37.14], [-8.81, 0.13, 37.05], [-19.31, 4.18, 36.39], [-9.63, 1.5, 36.3], [-0.69, 2.84, 35.64], [-3.73, 4.21, 35.55], [-10.47, 3.41, 35.57], [-13.49, 1.46, 35.53], [-15.23, 2.94, 35.25], [-5.49, 0.31, 35.24], [-5.51, 3.01, 35.1], [-15.33, 0.26, 35.2], [-10.69, 0.69, 35.13], [-8.31, 2.01, 35.07], [-1.21, 0.15, 35.28], [-18.17, 4.66, 35.05], [-2.98, 2.35, 34.45], [-12.82, 4.6, 34.78], [-7.41, 4.28, 34.57], [-17.13, 1.46, 34.73], [-11.14, 4.14, 34.11], [-1.5, 1.37, 34.03], [-14.94, 4.16, 33.45], [-5.28, 1.61, 33.38], [-19.45, 1.85, 33.25], [-9.49, 4.49, 33.29], [-13.95, 1.8, 33.05], [-11.55, 2.69, 33.2], [-4.34, 4.27, 31.64], [-1.57, 3.52, 31.35], [-16.77, 2.96, 32.96], [-7.04, 0.35, 32.86], [-6.97, 2.97, 32.88], [-16.79, 0.29, 32.95], [-18.57, 4.19, 32.41], [-8.75, 1.68, 32.65], [-2.24, 0.47, 32.75], [-11.88, 5.38, 32.52], [-3.15, 3.69, 30.51], [-12.66, 1.39, 31.78], [-3.63, 2.08, 30.18], [-6.9, 3.86, 30.2], [-13.42, 3.28, 30.94], [-16.63, 1.48, 31.1], [-18.4, 2.76, 30.8], [-8.37, 4.8, 29.01], [-8.54, 2.63, 30.65], [-18.28, 0.17, 30.68], [-13.7, 0.57, 30.61], [-11.23, 1.9, 30.74], [-3.08, 4.74, 28.96], [-15.79, 4.51, 30.68], [-10.51, 3.8, 29.98], [-0.6, 1.49, 30.56], [-14.38, 4.15, 29.72], [-12.49, 4.4, 28.78], [-15.11, 2.67, 28.8]], "largest_force_eV_per_A": 0.038}, "notes_on_the_results": {"warnings": ["Bi₂MoO₆'s bare levels, and so the dipole, are those of its partly filled plane, and may be far from a real surface's. So may the line-up, where the crystals hardly bond.", "The joined cell has rearranged, moving an atom of O in SiO₂ by 1.6 Å and an atom of O in Bi₂MoO₆ by 2.1 Å, and another search could end elsewhere.", "The crystals have begun to react or mix, and the values include that. These atoms have lost at least half of their shortest bonds to their own crystal, and are bonded to the other: 1 O of SiO₂ (from Si to Mo).", "Alone, the slab of SiO₂ has rearranged, moving an atom of O by 2.5 Å. Its bare levels are that slab's, and the work is measured against it.", "Alone, the slab of Bi₂MoO₆ has rearranged, moving an atom of O by 1.4 Å. Its bare levels are that slab's, and the work is measured against it.", "The method joins the film to the table's slab again only where under 0.5 J/m² of work is left, so this joined cell is the search's own, and may not be the lowest. A lower one would have a higher work, and could have another line-up and dipole.", "The comparison with measurements had each search's own bare slabs and joined cell, so it doesn't test a work that is found this way.", "The comparison with measurements had no search of the whole zone, and took every spin–orbit shift from r²SCAN, so it doesn't test how the edges of Bi₂MoO₆ are found here."]}, "run_times": ["structure search with the learned potential PET-MAD and D3 (324 atoms): 3,396 s on 16 vCPUs (AMD EPYC).", "r²SCAN+rVV10 potentials and edges of a bulk crystal in our DFT code, 2 runs (9 to 36 atoms): 8 to 11 s each on 16 vCPUs (AMD EPYC).", "HSE06 band edges of a bulk crystal in our DFT code (9 atoms): 16 s on 16 vCPUs (AMD EPYC).", "HSE06 band edges of a bulk crystal in our DFT code (36 atoms): 47 s on 60 vCPUs (AMD EPYC).", "r²SCAN+rVV10 relaxation of a slab in our DFT code, 3 runs (324 atoms): 704 to 2,768 s each on 60 vCPUs (Intel Xeon).", "r²SCAN+rVV10 single point of a slab in our DFT code, 3 runs (324 atoms): 218 to 553 s each on 60 vCPUs (AMD EPYC, Intel Xeon).", "r²SCAN+rVV10 relaxation of a slab in our DFT code, 4 runs (144 to 180 atoms): 249 to 683 s each on 16 vCPUs (AMD EPYC).", "r²SCAN+rVV10 single point of a slab in our DFT code, 4 runs (144 to 180 atoms): 89 to 195 s each on 16 vCPUs (AMD EPYC).", "r²SCAN+rVV10 single point of the table's slab in our DFT code (180 atoms): 246 s on 16 vCPUs (Intel Xeon).", "HSE06 band edges of SiO₂, at listed points and over the zone, in our DFT code (9 atoms): 8 s on 16 vCPUs (AMD EPYC).", "HSE06 band edges of Bi₂MoO₆, at listed points and over the zone, in our DFT code (36 atoms): 37 s on 16 vCPUs (AMD EPYC).", "HSE06 band edges of Bi₂MoO₆ over the zone, without and with spin–orbit coupling, each started from r²SCAN, in our DFT code (36 atoms): 466 s on 16 vCPUs (Intel Xeon)."]}